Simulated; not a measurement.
{"series": "Local modes of C_Al–C_O in α-Al₂O₃, by charge", "what_changes": "the charge", "about": "These values are gathered from the members' own records, and the series may have further members that aren't given here. A pair of members is compared in the methods that have both. The methods disagree on it if two put it in opposite orders, each by more than any stated margin, and it's otherwise too close to tell if one is within that margin. Signs are counted likewise. A percentage is null where the mean size is within the margin. Agreement between methods doesn't show that they're right.", "quantities": [{"quantity": "the harmonic wavenumber of the highest local vibrational mode of the defect's light atoms and their neighbours, in cm⁻¹", "methods_and_checks": ["Plane-wave PAW DFT in VASP, by finite displacements, in cells of 64 to 224 sites. Each method relaxes the defect itself, on one fixed lattice. A mode counts as local only outside the host's phonon bands, so a defect with none may still vibrate faster than one whose mode lies in a gap between them. Another method's value is for the mode that is highest in r²SCAN, though it may not be that method's own highest. It's r²SCAN's value times their ratio, which may be from a smaller cell or fewer k-points. A small v is a vacancy. For modes of heavier atoms, r²SCAN passed a check against 45 measured lines in semiconductors, with none in an oxide. It found no mode for one. Its harmonic values of the rest were 2.0% off on average and 9% at worst, and its changes between defects in one host were 8% off, with the right sign in 269 of the 270 that were over 3%. HSE06 was about 2% off, and PBEsol and RPBE 3 to 4% too low."], "members": [{"member": "-3", "note": "In r²SCAN it lies 120% above the host's phonon bands. The light atom with the largest share is C (52%), which is nearest to C at 1.25 Å and Al at 1.97 Å.", "r²SCAN": 1929.0, "HSE06": 1975.0, "PBEsol": 1856.0, "RPBE": 1864.0}, {"member": "-1", "note": "In r²SCAN it lies 80% above the host's phonon bands. The light atom with the largest share is C (50%), which is nearest to C at 1.32 Å and O at 1.43 Å.", "r²SCAN": 1581.0, "HSE06": 1599.0, "PBEsol": 1562.0, "RPBE": 1566.0}, {"member": "0", "note": "In r²SCAN it lies 74% above the host's phonon bands. The light atom with the largest share is C (62%), which is nearest to C at 1.35 Å and O at 1.37 Å.", "r²SCAN": 1526.0, "HSE06": 1543.0, "PBEsol": 1510.0, "RPBE": 1506.0}, {"member": "+3", "note": "In r²SCAN it lies 50% above the host's phonon bands. The light atom with the largest share is C (66%), which is nearest to O at 1.38 Å and O at 1.42 Å. Its form may be metastable in r²SCAN.", "r²SCAN": 1311.0, "HSE06": 1336.0, "PBEsol": 1293.0, "RPBE": 1293.0}], "agreement": {"margin": 10.0, "all methods": {"on_each_member's_sign": {"agree": 4, "disagree": 0}, "on_each_pair's_order": {"agree": 6, "disagree": 0}}, "HSE06 against r²SCAN": {"on_each_member's_sign": {"agree": 4, "disagree": 0}, "on_each_pair's_order": {"agree": 6, "disagree": 0}, "mean_difference": 26.5, "mean_absolute_difference_as_percent_of_the_mean_size": 1.7, "mean_absolute_difference_in_changes_between_members_as_percent_of_their_mean_size": 4.9}, "PBEsol against r²SCAN": {"on_each_member's_sign": {"agree": 4, "disagree": 0}, "on_each_pair's_order": {"agree": 6, "disagree": 0}, "mean_difference": -31.5, "mean_absolute_difference_as_percent_of_the_mean_size": 2.0, "mean_absolute_difference_in_changes_between_members_as_percent_of_their_mean_size": 9.0}, "RPBE against r²SCAN": {"on_each_member's_sign": {"agree": 4, "disagree": 0}, "on_each_pair's_order": {"agree": 6, "disagree": 0}, "mean_difference": -29.5, "mean_absolute_difference_as_percent_of_the_mean_size": 1.9, "mean_absolute_difference_in_changes_between_members_as_percent_of_their_mean_size": 8.0}}}]}